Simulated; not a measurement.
{"property": "segregation of a dopant, solute or vacancy to a planar fault", "host": "Mo", "host_structure": "bcc", "fault": "top of the slip by 1/2[1 -1 1] on (1 1 0)", "guest": "Hf on a site of Mo", "series": ["Guests on sites of Mo at the top of the slip by 1/2[1 -1 1] on (1 1 0) in bcc Mo"], "definition": "A segregation energy is that of the cell with the guest at a site, less that with it at the reference, 10.1 Å from the fault's middle. A negative one means that the fault binds the guest. The crystal has slipped by 0.50 of the vector, where its energy is highest, so a negative one lowers the barrier to slip.", "method": "r²SCAN, with plane waves and PAW, in a fixed periodic cell of 120 sites, in which the faults lie 22 Å apart and the guest 8.9 Å from its images. The learned potential PET-MAD, which knows no charge, relaxed 15 starts, with the guest or its neighbours pushed off each site. r²SCAN relaxed every atom, from each ideal site, keeping each start's symmetry, with each atomic plane's centre held sideways. The plane waves faded out smoothly about a cutoff of 450 eV, with Gaussian smearing of 0.2 eV, and energies are taken to zero width. It was relaxed on 4×3×1 k-points, and its energy is on 7×6×2 (generalised). The DFT code's search for lower electronic states ran on each final structure, on the coarser mesh, and included magnetic ones. PBEsol and RPBE repeated the main sites as single points on r²SCAN's structures, at 300 and 300 eV. The structures were scaled by 0.993 for PBEsol and 1.008 for RPBE, which brings the pure host to that functional's own volume. There is no spin–orbit coupling, and no vibration or temperature. Neighbours are listed out to 3.33 Å, or to 1.22 times the nearest one's distance if that is more.", "known_errors": "These segregation energies haven't been checked against measurements. Wider or longer cells, or denser k-meshes, moved the energies of ten substitutional solutes in nonmagnetic elemental metals by 0.005 eV (5%) on average, and at most by 0.02. Larger cells weren't tried in compounds. A search with three times the starts and no symmetry changed one of 13 cases drawn at random, none of them an interstitial, by over 0.01 eV. That was Ni in TiN, by 0.06, which can leave its site in several directions. A metal's expansion is an estimate, corrected by the finer mesh's stress and a guessed stiffness, and can differ by 0.05 Å from its relaxed structure's.", "segregation_energy_on_the_site_nearest_the_fault's_middle_eV": {"r2SCAN": -0.192, "PBEsol": -0.153, "RPBE": -0.168}, "agreement": "The methods agree on the sign. They span 0.039, or 23% of their mean size.", "sites": [{"height_ang": -1.21, "segregation_energy_eV": {"r2SCAN": -0.192, "PBEsol": -0.153, "RPBE": -0.168}, "r2SCAN": {"without_the_guest": {"neighbours_ang": "2 Mo at 2.723, 4 Mo at 2.729, 2 Mo at 2.787, 2 Mo at 3.145, 2 Mo at 3.151", "bader_charge_e": -0.01}, "neighbours_ang": "2 Mo at 2.786, 2 Mo at 2.806, 2 Mo at 2.824, 2 Mo at 2.844, 2 Mo at 3.172, 2 Mo at 3.199", "move_off_the_site_ang": 0.08, "bader_charge_e": 1.18, "segregation_on_the_coarser_mesh_eV": -0.195}}, {"height_ang": -3.44, "segregation_energy_eV": {"r2SCAN": 0.1, "PBEsol": 0.11, "RPBE": 0.104}, "r2SCAN": {"without_the_guest": {"neighbours_ang": "4 Mo at 2.723, 4 Mo at 2.729, 4 Mo at 3.146, 2 Mo at 3.151", "bader_charge_e": 0.0}, "neighbours_ang": "2 Mo at 2.774, 2 Mo at 2.778, 4 Mo at 2.786, 2 Mo at 3.152, 4 Mo at 3.164", "move_off_the_site_ang": 0.01, "bader_charge_e": 1.17, "segregation_on_the_coarser_mesh_eV": 0.085}}, {"height_ang": -5.66, "segregation_energy_eV": {"r2SCAN": 0.012}, "r2SCAN": {"without_the_guest": {"neighbours_ang": "2 Mo at 2.723, 6 Mo at 2.729, 2 Mo at 3.146, 4 Mo at 3.152", "bader_charge_e": 0.0}, "neighbours_ang": "6 Mo at 2.776, 2 Mo at 2.784, 2 Mo at 3.157, 4 Mo at 3.164", "move_off_the_site_ang": 0.0, "bader_charge_e": 1.18, "segregation_on_the_coarser_mesh_eV": 0.005}}, {"height_ang": -7.89, "segregation_energy_eV": {"r2SCAN": -0.007}, "r2SCAN": {"without_the_guest": {"neighbours_ang": "8 Mo at 2.729, 6 Mo at 3.151", "bader_charge_e": 0.0}, "neighbours_ang": "8 Mo at 2.779, 6 Mo at 3.163", "move_off_the_site_ang": 0.0, "bader_charge_e": 1.18, "segregation_on_the_coarser_mesh_eV": -0.008}}, {"height_ang": -10.11, "role": "the reference", "stands_at_eV": 0.0, "r2SCAN": {"without_the_guest": {"neighbours_ang": "8 Mo at 2.729, 6 Mo at 3.151", "bader_charge_e": 0.0}, "neighbours_ang": "6 Mo at 2.778, 2 Mo at 2.781, 6 Mo at 3.163", "move_off_the_site_ang": 0.0, "bader_charge_e": 1.18}}], "change_in_the_fault's_energy_for_each_percent_of_those_sites_mJ_per_m2": {"about": "It's an estimate for dilute guests spread at random, with no segregation. One part sums the energies on the 6 atomic planes of Mo nearest the fault, and is uncertain by about 1.0, from the reference alone. The other is from the fault's own stress, as each per cent changes the lattice by +0.086%, taken as alike along all axes.", "r2SCAN": -1.8, "its_parts": {"from_the_sites": -3.7, "from_the_lattice": 1.9}}, "relaxation_volume_at_the_reference_from_the_cell's_pressure_r2SCAN_ang3": 4.1, "clean_fault_r2SCAN": {"energy_mJ_per_m2": 1555, "expansion_along_the_normal_ang": 0.18, "volume_for_each_site_ang3": 15.77}, "perfect_crystal_r2SCAN": {"space_group": "Im-3m (229)", "unstrained_cell_to_which_the_indices_refer": {"a_ang": 3.151, "b_ang": 3.151, "c_ang": 3.151, "alpha": 90.0, "beta": 90.0, "gamma": 90.0}, "bulk_modulus_at_fixed_shape_and_sites_GPa": 272}, "structures_r2SCAN": {"about": "The atoms are those nearest the guest, in Å from it, with z along the fault's normal.", "cell_ang": [[7.277, -5.145, 0.0], [1.819, 10.291, 0.0], [0.455, -1.286, 22.457]], "at_a_height_of_-1.21_ang": ["Hf 0.000 0.000 0.000", "Mo 2.783 0.009 -0.060", "Mo -2.787 -0.005 -0.058", "Mo 1.396 0.008 2.433", "Mo -1.402 -0.002 2.434", "Mo 0.912 1.309 -2.329", "Mo -0.916 -1.307 -2.329", "Mo 0.945 -2.678 -0.095", "Mo -0.950 2.680 -0.094", "Mo 1.815 2.599 -0.084", "Mo -1.820 -2.598 -0.084", "Mo 1.813 -1.280 -2.302", "Mo -1.818 1.283 -2.300", "Mo -0.467 -2.547 2.342", "Mo 0.461 2.550 2.343", "Mo 2.268 -2.554 2.345", "Mo -2.273 2.557 2.345", "Mo 3.635 -2.570 -0.095", "Mo 3.634 1.292 -2.315", "Mo -3.637 -1.289 -2.316", "Mo 0.006 -3.866 -2.315", "Mo -0.011 3.868 -2.315", "Mo -0.002 0.001 -4.533", "Mo 3.187 2.569 2.344", "Mo -3.191 -2.568 2.346", "Mo 4.114 -0.004 2.367", "Mo 0.457 -1.294 4.597", "Mo -0.461 1.296 4.597"], "at_the_reference": ["Hf 0.000 0.000 0.000", "Mo 2.776 -0.003 0.002", "Mo -0.928 2.617 0.002", "Mo 0.928 -2.617 0.001", "Mo -2.777 0.002 0.001", "Mo 0.926 1.309 -2.270", "Mo -0.926 -1.310 -2.270", "Mo -0.927 -1.310 2.272", "Mo 0.926 1.309 2.272", "Mo -1.823 1.289 -2.239", "Mo 1.822 -1.289 2.240", "Mo -1.823 1.289 2.240", "Mo 1.823 -1.289 -2.240", "Mo 1.827 2.583 0.002", "Mo -1.827 -2.584 0.002", "Mo 3.638 -2.573 0.002", "Mo -0.003 3.866 -2.233", "Mo 3.645 1.286 -2.234", "Mo 3.645 1.286 2.236", "Mo -0.003 3.866 2.235", "Mo -3.645 -1.287 -2.234", "Mo 0.003 -3.866 -2.233", "Mo -3.645 -1.287 2.236", "Mo 0.003 -3.867 2.235", "Mo 0.000 0.000 -4.469", "Mo 0.000 0.000 4.472"]}, "run_times": ["r²SCAN relaxation of the perfect crystal, in the DFT code (1 atoms): 13 s on 8 vCPUs (AMD EPYC).", "r²SCAN single points of the perfect crystal, in the DFT code (10 atoms): 82 s on 8 vCPUs (AMD EPYC).", "r²SCAN relaxations and single points along a slip, in the DFT code (10 atoms): 1,217 s on 16 vCPUs (AMD EPYC).", "a search of a guest's sites and forms on the learned potential PET-MAD (120 atoms): 51 s on 16 vCPUs (AMD EPYC).", "r²SCAN runs of the wide cell without a guest, in the DFT code, 2 runs (120 atoms): 324 to 1,211 s each on 16 vCPUs (AMD EPYC).", "r²SCAN relaxation and single point of a guest at one site, in the DFT code, 5 runs (120 atoms): 2,283 to 3,949 s each on 16 vCPUs (AMD EPYC, Intel Xeon).", "PBEsol search for the perfect crystal's volume, in the DFT code (1 atoms): 5 s on 8 vCPUs (AMD EPYC).", "PBEsol single points on r²SCAN's structures, in the DFT code, 3 runs (120 atoms): 546 to 760 s each on 16 vCPUs (AMD EPYC).", "RPBE search for the perfect crystal's volume, in the DFT code (1 atoms): 6 s on 8 vCPUs (AMD EPYC).", "RPBE single points on r²SCAN's structures, in the DFT code, 3 runs (120 atoms): 518 to 645 s each on 16 vCPUs (AMD EPYC)."]}